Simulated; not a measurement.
{"series": "Wet etching by F⁻, with 3 further water molecules: Si–H, with H or OH on the centre", "what_changes": "the number of OH groups on the centre", "about": "These values are gathered from the members' own records, and the series may have further members that aren't given here. A pair of members is compared in the methods that have both. The methods disagree on it if two put it in opposite orders, each by more than any stated margin, and it's otherwise too close to tell if one is within that margin. Signs are counted likewise. A percentage is null where the mean size is within the margin. Agreement between methods doesn't show that they're right.", "quantities": [{"quantity": "the free-energy barrier at 25 °C, in kJ/mol, as the largest rise from the separate reactants, their complex or an intermediate", "methods_and_checks": ["Each cluster is a free molecule, whose name gives the bond that breaks after a dash, or as atoms 1 and 2 of its SMILES, and one step's rate isn't a film's etch rate. The functionals' values are def2-TZVPD single points by PySCF 2.15.1, in SMD water unless another continuum is named, on B3LYP-D4's structures, which a learned potential proposed, and with B3LYP-D4's vibrations. Any CCSD(T) is Psi4 1.11's DLPNO, with MP2's correction to the basis limit and ωB97M-V's solvation. The separate reactants are the cluster alone, and the etchant with its waters, each at 1 mol/L but for water, which is pure. Every method's barrier is along the path whose top is the lowest found by ωB97M-V, though it may start from a minimum beside that path, and every method's highest free energy is on that same path, which needn't be the lowest by the other methods. These calculations missed their check against measurements. ωB97M-V's barriers are 13 kJ/mol (17%) off on average for molecules in water, and order 49 of 53 clearly different pairs rightly, but its differences are about as far off as the measured ones are large. Against films' etch rates it's 27 kJ/mol (30%) off for Si, Ge and their compounds, and 44 (54%) too low for metals' oxides. It orders only 24 of 35 clear pairs of films rightly, and wrongly makes nitride faster than silica in dilute HF, and Ge slower than Si in H₂O₂."], "members": [{"member": "SiH₃–H", "note": "Associative.", "ωB97M-V": 108.2, "PBE0-D3(BJ)": 100.2, "r²SCAN-D4": 90.8, "LC-ωPBE-D3(BJ)": 112.1, "CCSD(T)": 115.3, "ωB97M-V in C-PCM": 101.9}, {"member": "SiH₂(OH)–H", "note": "Associative.", "ωB97M-V": 85.5, "LC-ωPBE-D3(BJ)": 98.1, "CCSD(T)": 94.4, "ωB97M-V in C-PCM": 76.5}, {"member": "SiH(OH)₂–H", "note": "Associative.", "ωB97M-V": 73.9, "PBE0-D3(BJ)": 68.8, "r²SCAN-D4": 57.1, "LC-ωPBE-D3(BJ)": 85.4, "CCSD(T)": 81.4, "ωB97M-V in C-PCM": 63.1}, {"member": "Si(OH)₃–H", "note": "Associative.", "ωB97M-V": 73.9, "PBE0-D3(BJ)": 66.4, "r²SCAN-D4": 55.9, "LC-ωPBE-D3(BJ)": 83.2, "CCSD(T)": 80.9, "ωB97M-V in C-PCM": 67.7}]}, {"quantity": "the path's highest free energy above the separate reactants at 25 °C, in kJ/mol", "methods_and_checks": ["Each cluster is a free molecule, whose name gives the bond that breaks after a dash, or as atoms 1 and 2 of its SMILES, and one step's rate isn't a film's etch rate. The functionals' values are def2-TZVPD single points by PySCF 2.15.1, in SMD water unless another continuum is named, on B3LYP-D4's structures, which a learned potential proposed, and with B3LYP-D4's vibrations. Any CCSD(T) is Psi4 1.11's DLPNO, with MP2's correction to the basis limit and ωB97M-V's solvation. The separate reactants are the cluster alone, and the etchant with its waters, each at 1 mol/L but for water, which is pure. Every method's barrier is along the path whose top is the lowest found by ωB97M-V, though it may start from a minimum beside that path, and every method's highest free energy is on that same path, which needn't be the lowest by the other methods. These calculations missed their check against measurements. ωB97M-V's barriers are 13 kJ/mol (17%) off on average for molecules in water, and order 49 of 53 clearly different pairs rightly, but its differences are about as far off as the measured ones are large. Against films' etch rates it's 27 kJ/mol (30%) off for Si, Ge and their compounds, and 44 (54%) too low for metals' oxides. It orders only 24 of 35 clear pairs of films rightly, and wrongly makes nitride faster than silica in dilute HF, and Ge slower than Si in H₂O₂."], "members": [{"member": "SiH₃–H", "ωB97M-V": 108.2, "PBE0-D3(BJ)": 100.2, "r²SCAN-D4": 90.8, "LC-ωPBE-D3(BJ)": 112.1, "CCSD(T)": 115.3, "ωB97M-V in C-PCM": 101.9}, {"member": "SiH₂(OH)–H", "ωB97M-V": 85.5, "LC-ωPBE-D3(BJ)": 98.1, "CCSD(T)": 94.4, "ωB97M-V in C-PCM": 76.5}, {"member": "SiH(OH)₂–H", "ωB97M-V": 73.9, "PBE0-D3(BJ)": 68.8, "r²SCAN-D4": 57.1, "LC-ωPBE-D3(BJ)": 85.4, "CCSD(T)": 81.4, "ωB97M-V in C-PCM": 63.1}, {"member": "Si(OH)₃–H", "ωB97M-V": 73.9, "PBE0-D3(BJ)": 66.4, "r²SCAN-D4": 55.9, "LC-ωPBE-D3(BJ)": 83.2, "CCSD(T)": 80.9, "ωB97M-V in C-PCM": 67.7}]}]}